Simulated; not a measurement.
{"material": "P4/nmm CaHCl(001) on Fm-3m MnO(100)", "family": "junctions of semiconductors and insulators", "design": {"substrate": "MnO", "film": "CaHCl", "fit": 1}, "method": "One abrupt interface between two stoichiometric slabs in vacuum, at 0 K, with the film strained to the substrate. Indices are on the axes of each space group's standard setting. Each crystal was relaxed beforehand in r²SCAN+rVV10 in VASP. The learned potential PET-MAD ranked its faces and endings, and with D3 chose the arrangement, and but for magnetic metals and some other magnets set the film's thinning and inner displacements and each slab's far face, which DFT holds as they are. r²SCAN+rVV10 in our DFT code (PAW, 480 eV, dipole correction) relaxed up to 6 Å on each side of the interface, and the same atoms of each slab alone, for up to three pairs of endings. The values are those of the pair with the highest work of separation less the cost of its two cuts, which is the potential's less what the bare slabs gain in DFT. Band edges are those of the unstrained bulk crystals in HSE06, plus any spin–orbit shift from r²SCAN in VASP, lined up by the atoms' potentials in each slab's middle, and followed to the interface along any field there.", "check_against_measurements": {"summary": "The valence offsets were compared with published measurements on 103 pairs, whatever face was measured, and the conduction offsets on 40, many of them derived from measured gaps. They were 0.91 and 0.93 eV off (root mean square). Half of the valence offsets were within 0.38 eV, but 19 missed by over 1 eV, and the worst by 3.9 eV. Sorted afterwards, those with a face that is said to be made neutral by a partly filled plane, or with a warning of a field, did no better than predicting no change, and those with a gap of over 6 eV were about 1.2 eV off. The work and the dipole are unchecked. About a fifth of the library was added after this comparison: most of its magnets, ordered alloys and semimetals, every crystal of over 24 atoms, and those with Pr, Nd or a noble gas.", "properties": {"valence offset": {"bar": "missed, with a mean error in a change of 0.92 eV, against a bar of 0.35 and 1.76 for predicting no change", "least_change_taken_as_resolved": "0.95 eV"}, "conduction offset": {"bar": "missed, with a mean error in a change of 0.70 eV, against a bar of 0.35 and 1.42 for predicting no change", "least_change_taken_as_resolved": "0.95 eV"}}}, "known_limit": "Our DFT code often warns that a k-mesh, which is shifted off Γ, lacks the crystal's symmetry. For 107 bulk crystals with that warning, the HSE06 gaps were within 0.1 eV of VASP's. Its effect on the slabs is untested.", "warnings": ["HSE06 can miss a magnet's gap by over 1 eV. It makes those of iron(III)'s and chromium(III)'s oxides too wide, and those of manganese(II)'s compounds too narrow.", "Nothing tests how far the two crystals would react in time, or whether this interface could be grown. Other faces, endings or oxygen contents can give very different values."], "substrate": {"formula": "MnO", "space_group": "Fm-3m", "lattice_lengths_A": [4.399, 4.399, 4.399], "face": "(100)", "cells_in_the_ending": 1, "outer_planes_before_relaxing": "Mn₂O₂, Mn₂O₂ at 2.2 Å", "on_the_relaxed_bare_face": "each element's outermost atom lies at a depth of 0.0 Å for O and 0.0 Å for Mn", "space_group_note": "The group is that without the spins. The cell was relaxed in a magnetic order of lower symmetry.", "hse06_gap_eV": 3.01, "r2scan_rvv10_gap_without_spin_orbit_coupling_eV": 1.68, "spin_orbit_coupling_included": false, "bare_ionisation_energy_eV": 5.03, "bare_electron_affinity_eV": 2.02}, "film": {"formula": "CaHCl", "space_group": "P4/nmm", "lattice_lengths_A": [3.808, 3.808, 6.808], "face": "(001)", "cells_in_the_ending": 1, "outer_planes_before_relaxing": "Cl, Ca at 1.1 Å, H₂ at 2.4 Å", "on_the_relaxed_bare_face": "each element's outermost atom lies at a depth of 0.0 Å for Cl, 1.1 Å for Ca and 2.4 Å for H", "note": "The lattice lengths are the unstrained crystal's, and the bare levels the strained film's.", "hse06_gap_eV": 4.92, "r2scan_rvv10_gap_without_spin_orbit_coupling_eV": 4.17, "spin_orbit_coupling_included": false, "bare_ionisation_energy_eV": 7.1, "bare_electron_affinity_eV": 2.17}, "fit": "5 cells of CaHCl(001) on 4 of MnO(100), with [2-10] along [001], in 77.4 Å² and 234 atoms; the film is strained by +4.3% and +2.3% in the plane and −4.0% along its normal", "values": {"valence_offset_eV": -2.33, "conduction_offset_eV": -0.41, "work_of_separation_J_per_m2": 0.35, "shortest_distance_across_A": 2.9, "interface_dipole_eV": -0.26, "alignment": "staggered (type II), with the lower conduction edge in CaHCl and the higher valence edge in MnO"}, "standard_errors": {}, "definitions": {"valence_offset_eV": "The film's valence edge less the substrate's.", "conduction_offset_eV": "The film's conduction edge less the substrate's.", "work_of_separation_J_per_m2": "The energy to part the interface into two relaxed slabs, with the film still strained.", "shortest_distance_across_A": "The shortest distance between an atom of the substrate and one of the film.", "interface_dipole_eV": "How far joining raises the film's levels against the substrate's, from where a common vacuum level puts them."}, "search": ["the learned potential PET-MAD, with D3's dispersion, relaxed 32 placings, and has a work of separation of 0.34 J/m² for this one", "MnO ends, before relaxing and in one cell of its face, in Mn₂O₂, Mn₂O₂ at 2.2 Å", "CaHCl ends, before relaxing and in one cell of its face, in Cl, Ca at 1.1 Å, H₂ at 2.4 Å", "the potential has no spin, and was given Mg in place of Mn", "in the search, magnetic MnO kept its bulk's structure throughout"], "other_endings": [], "bonding": "shortest distance across 2.90 Å (Cl–Mn, the film's atom first); contacts within 1.17 times their covalent radii and 0.7 Å of both atoms' shortest: none", "magnetism": ["bulk MnO is antiferromagnetic, with 4.4 µB on Mn, which came lowest from 3 collinear starts in VASP's r²SCAN before it was relaxed, by 50 meV for each magnetic atom; longer and non-collinear orders weren't tried, and the real crystal's may differ", "in our DFT code's spheres, which differ from VASP's, its magnetic atoms nearest the interface have 4.1 to 4.2 µB on Mn, against 4.1 µB on Mn at the bare face; inside the slab they have 4.2 µB on Mn", "MnO's cells are counted as magnetic ones, and its slab's moments needn't cancel", "with spins started as in the bulk, the joined cell has 0.0 µB, and its parts 0.0"], "moments_of_the_structures_atoms_bohr_magnetons": [4.16, 0.04, -4.16, -0.04, 4.16, -0.01, -4.16, 0.01, 4.16, 0.0, -4.16, -0.0, 4.16, 0.0, -4.16, -0.0, 4.16, 0.0, -4.16, -0.0, 4.16, -0.0, -4.16, 0.0, 4.16, -0.0, -4.16, 0.0, 4.15, 0.01, -4.15, -0.01, 4.11, -0.04, -4.16, 0.04, 4.16, 0.04, -4.16, -0.04, 4.16, -0.01, -4.16, 0.01, 4.16, 0.0, -4.16, -0.0, 4.16, 0.0, -4.16, -0.0, 4.16, 0.0, -4.16, -0.0, 4.16, -0.0, -4.16, 0.0, 4.14, -0.0, -4.16, 0.0, 4.12, 0.02, -4.13, -0.02, 4.14, -0.04, -4.07, 0.04, 4.16, 0.04, -4.16, -0.04, 4.16, -0.01, -4.16, 0.01, 4.16, 0.0, -4.16, -0.0, 4.16, 0.0, -4.16, -0.0, 4.16, 0.0, -4.16, -0.0, 4.16, 0.0, -4.16, 0.0, 4.16, -0.0, -4.16, 0.0, 4.14, 0.01, -4.14, -0.01, 4.12, -0.03, -4.18, 0.03, 4.16, 0.04, -4.16, -0.04, 4.16, -0.01, -4.16, 0.01, 4.16, 0.0, -4.16, -0.0, 4.16, 0.0, -4.16, -0.0, 4.16, 0.0, -4.16, -0.0, 4.16, -0.0, -4.16, 0.0, 4.15, -0.0, -4.16, 0.0, 4.1, 0.02, -4.12, -0.02, 4.12, -0.04, -4.1, 0.04, 0.0, 0.0, 0.0, -0.0, 0.0, -0.0, -0.0, -0.0, 0.0, 0.0, -0.0, -0.0, -0.0, -0.0, -0.0, -0.0, 0.0, -0.01, 0.0, 0.0, 0.0, 0.0, 0.0, -0.0, -0.0, -0.0, 0.0, 0.0, -0.0, -0.0, -0.0, -0.0, -0.0, -0.0, -0.0, -0.0, -0.0, 0.0, 0.0, 0.0, 0.0, -0.0, -0.0, -0.0, 0.0, 0.0, -0.0, 0.0, 0.0, 0.0, 0.0, 0.0, 0.0, 0.01, -0.0, -0.0, 0.0, 0.0, 0.0, -0.0, -0.0, -0.0, 0.0, 0.0, -0.0, -0.0, 0.0, -0.0, -0.0, 0.0, -0.0, -0.01, -0.0, 0.0, 0.0, 0.0, -0.0, -0.0, -0.0, -0.0, 0.0, 0.0, -0.0, -0.0, -0.0, 0.0, 0.0, -0.0, -0.0, 0.01], "structure": {"cell_A": [[6.282, 6.158, 0.0], [-6.282, 6.158, 0.0], [0.0, 0.0, 51.84]], "symbols": "Mn O Mn O Mn O Mn O Mn O Mn O Mn O Mn O Mn O Mn O Mn O Mn O Mn O Mn O Mn O Mn O Mn O Mn O Mn O Mn O Mn O Mn O Mn O Mn O Mn O Mn O Mn O Mn O Mn O Mn O Mn O Mn O Mn O Mn O Mn O Mn O Mn O Mn O Mn O Mn O Mn O Mn O Mn O Mn O Mn O Mn O Mn O Mn O Mn O Mn O Mn O Mn O Mn O Mn O Mn O Mn O Mn O Mn O Mn O Mn O Mn O Mn O Mn O Mn O Mn O Mn O Mn O Mn O Mn O Mn O Mn O Mn O Cl Ca H H Ca Cl Cl Ca H H Ca Cl Cl Ca H H Ca Cl Cl Ca H H Ca Cl Cl Ca H H Ca Cl Cl Ca H H Ca Cl Cl Ca H H Ca Cl Cl Ca H H Ca Cl Cl Ca H H Ca Cl Cl Ca H H Ca Cl Cl Ca H H Ca Cl Cl Ca H H Ca Cl Cl Ca H H Ca Cl Cl Ca H H Ca Cl Cl Ca H H Ca Cl", "substrate_atoms": 144, "positions_from_the_learned_potential_A": [[3.14, 5.66, 6.75], [-1.57, 7.2, 6.75], [-3.14, 8.73, 6.75], [-1.57, 10.27, 6.75], [-1.57, 7.26, 8.95], [-3.14, 8.8, 8.95], [-1.57, 10.34, 8.95], [3.14, 5.72, 8.95], [-3.14, 8.86, 11.15], [-1.57, 10.4, 11.15], [3.14, 5.78, 11.15], [-1.57, 7.32, 11.15], [-1.57, 10.46, 13.35], [3.14, 5.84, 13.35], [-1.57, 7.38, 13.35], [-3.14, 8.92, 13.35], [3.14, 5.91, 15.54], [-1.57, 7.45, 15.54], [-3.14, 8.99, 15.54], [-1.57, 10.53, 15.54], [-1.57, 7.51, 17.74], [-3.14, 9.05, 17.74], [-1.57, 10.59, 17.74], [3.14, 5.97, 17.74], [-3.14, 9.11, 19.94], [-1.57, 10.65, 19.94], [3.14, 6.03, 19.94], [-1.57, 7.57, 19.94], [-1.57, 10.71, 22.14], [3.14, 6.1, 22.14], [-1.57, 7.63, 22.14], [-3.14, 9.17, 22.14], [-3.14, 6.16, 24.34], [-1.57, 7.7, 24.34], [3.14, 3.08, 24.34], [4.71, 4.62, 24.34], [0.0, 5.66, 6.75], [-4.71, 7.2, 6.75], [0.0, 2.58, 6.75], [1.57, 4.12, 6.75], [-4.71, 7.26, 8.95], [0.0, 2.64, 8.95], [1.57, 4.18, 8.95], [0.0, 5.72, 8.95], [0.0, 2.7, 11.15], [1.57, 4.24, 11.15], [0.0, 5.78, 11.15], [-4.71, 7.32, 11.15], [1.57, 4.3, 13.35], [0.0, 5.84, 13.35], [-4.71, 7.38, 13.35], [0.0, 2.76, 13.35], [0.0, 5.91, 15.54], [-4.71, 7.45, 15.54], [0.0, 2.83, 15.54], [1.57, 4.37, 15.54], [-4.71, 7.51, 17.74], [0.0, 2.89, 17.74], [1.57, 4.43, 17.74], [0.0, 5.97, 17.74], [0.0, 2.95, 19.94], [1.57, 4.49, 19.94], [0.0, 6.03, 19.94], [-4.71, 7.57, 19.94], [1.57, 4.56, 22.14], [0.0, 6.1, 22.14], [-4.71, 7.63, 22.14], [0.0, 3.02, 22.14], [0.0, 0.0, 24.34], [-4.71, 7.7, 24.34], [0.0, 3.08, 24.34], [1.57, 4.62, 24.34], [0.0, 11.81, 6.75], [1.57, 7.2, 6.75], [0.0, 8.73, 6.75], [1.57, 10.27, 6.75], [1.57, 7.26, 8.95], [0.0, 8.8, 8.95], [1.57, 10.34, 8.95], [0.0, 11.88, 8.95], [0.0, 8.86, 11.15], [1.57, 10.4, 11.15], [0.0, 11.94, 11.15], [1.57, 7.32, 11.15], [1.57, 10.46, 13.35], [0.0, 12.0, 13.35], [1.57, 7.38, 13.35], [0.0, 8.92, 13.35], [0.0, 12.06, 15.54], [1.57, 7.45, 15.54], [0.0, 8.99, 15.54], [1.57, 10.53, 15.54], [1.57, 7.51, 17.74], [0.0, 9.05, 17.74], [1.57, 10.59, 17.74], [0.0, 12.13, 17.74], [0.0, 9.11, 19.94], [1.57, 10.65, 19.94], [0.0, 12.19, 19.94], [1.57, 7.57, 19.94], [1.57, 10.71, 22.14], [0.0, 12.25, 22.14], [1.57, 7.63, 22.14], [0.0, 9.17, 22.14], [0.0, 6.16, 24.34], [1.57, 7.7, 24.34], [0.0, 9.24, 24.34], [-4.71, 4.62, 24.34], [-3.14, 5.66, 6.75], [4.71, 7.2, 6.75], [3.14, 8.73, 6.75], [-1.57, 4.12, 6.75], [4.71, 7.26, 8.95], [3.14, 8.8, 8.95], [-1.57, 4.18, 8.95], [-3.14, 5.72, 8.95], [3.14, 8.86, 11.15], [-1.57, 4.24, 11.15], [-3.14, 5.78, 11.15], [4.71, 7.32, 11.15], [-1.57, 4.3, 13.35], [-3.14, 5.84, 13.35], [4.71, 7.38, 13.35], [3.14, 8.92, 13.35], [-3.14, 5.91, 15.54], [4.71, 7.45, 15.54], [3.14, 8.99, 15.54], [-1.57, 4.37, 15.54], [4.71, 7.51, 17.74], [3.14, 9.05, 17.74], [-1.57, 4.43, 17.74], [-3.14, 5.97, 17.74], [3.14, 9.11, 19.94], [-1.57, 4.49, 19.94], [-3.14, 6.03, 19.94], [4.71, 7.57, 19.94], [-1.57, 4.56, 22.14], [-3.14, 6.1, 22.14], [4.71, 7.63, 22.14], [3.14, 9.17, 22.14], [3.14, 6.16, 24.34], [4.71, 7.7, 24.34], [3.14, 9.24, 24.34], [-1.57, 4.62, 24.34], [-2.5, 7.64, 45.09], [0.01, 8.87, 43.99], [-1.88, 9.48, 42.72], [-0.62, 7.02, 42.72], [-2.51, 7.63, 41.46], [0.01, 8.86, 40.44], [-2.5, 7.63, 38.49], [0.01, 8.86, 37.48], [-1.87, 9.48, 36.2], [-0.61, 7.02, 36.2], [-2.5, 7.63, 34.92], [0.01, 8.86, 33.91], [-2.5, 7.63, 31.96], [0.02, 8.87, 31.0], [-1.84, 9.48, 29.69], [-0.59, 7.05, 29.7], [-2.45, 7.65, 28.44], [0.03, 8.92, 27.27], [1.27, 6.41, 45.09], [3.78, 7.63, 43.99], [1.89, 8.25, 42.72], [3.15, 5.78, 42.72], [1.26, 6.4, 41.46], [3.78, 7.63, 40.44], [1.27, 6.4, 38.49], [3.78, 7.63, 37.48], [1.9, 8.24, 36.2], [3.16, 5.78, 36.2], [1.27, 6.4, 34.92], [3.78, 7.63, 33.91], [1.27, 6.4, 31.96], [3.78, 7.63, 30.96], [1.87, 8.26, 29.7], [3.15, 5.77, 29.67], [1.28, 6.42, 28.44], [3.69, 7.67, 27.38], [-3.76, 3.94, 45.09], [-1.25, 5.17, 43.99], [-3.14, 5.79, 42.72], [-1.88, 3.32, 42.72], [-3.77, 3.94, 41.46], [-1.25, 5.17, 40.44], [-3.75, 3.94, 38.49], [-1.24, 5.17, 37.48], [-3.13, 5.78, 36.2], [-1.87, 3.32, 36.2], [-3.76, 3.93, 34.92], [-1.25, 5.17, 33.91], [-3.75, 3.94, 31.96], [-1.23, 5.17, 30.95], [-3.13, 5.79, 29.66], [-1.88, 3.34, 29.68], [-3.82, 3.94, 28.45], [-1.11, 5.23, 27.39], [0.01, 2.71, 45.09], [2.52, 3.94, 43.99], [0.63, 4.55, 42.72], [1.89, 2.09, 42.72], [0.0, 2.7, 41.46], [2.52, 3.93, 40.44], [0.02, 2.7, 38.49], [2.53, 3.94, 37.48], [0.64, 4.55, 36.2], [1.9, 2.09, 36.2], [0.01, 2.7, 34.92], [2.52, 3.93, 33.91], [0.02, 2.7, 31.96], [2.54, 3.93, 30.97], [0.68, 4.54, 29.69], [1.91, 2.07, 29.69], [0.03, 2.69, 28.48], [2.62, 3.82, 27.31], [5.03, 5.18, 45.09], [-5.02, 6.4, 43.99], [-0.62, 0.86, 42.72], [0.64, 10.71, 42.72], [5.03, 5.17, 41.46], [-5.02, 6.4, 40.44], [5.04, 5.17, 38.49], [-5.01, 6.4, 37.48], [-0.61, 0.86, 36.2], [0.64, 10.71, 36.2], [5.04, 5.17, 34.92], [-5.02, 6.4, 33.91], [5.04, 5.17, 31.96], [-5.02, 6.4, 30.97], [-0.63, 0.86, 29.69], [0.63, 10.7, 29.7], [5.03, 5.15, 28.41], [-5.14, 6.38, 27.34]], "relaxed_positions_A": [[3.14, 5.66, 6.75], [-1.57, 7.2, 6.75], [-3.14, 8.73, 6.75], [-1.57, 10.27, 6.75], [-1.57, 7.26, 8.95], [-3.14, 8.8, 8.95], [-1.57, 10.34, 8.95], [3.14, 5.72, 8.95], [-3.14, 8.86, 11.15], [-1.57, 10.4, 11.15], [3.14, 5.78, 11.15], [-1.57, 7.32, 11.15], [-1.57, 10.46, 13.35], [3.14, 5.84, 13.35], [-1.57, 7.38, 13.35], [-3.14, 8.92, 13.35], [3.14, 5.91, 15.54], [-1.57, 7.45, 15.54], [-3.14, 8.99, 15.54], [-1.57, 10.53, 15.54], [-1.57, 7.51, 17.74], [-3.14, 9.05, 17.74], [-1.57, 10.59, 17.74], [3.14, 5.97, 17.74], [-3.14, 9.11, 19.95], [-1.57, 10.65, 19.95], [3.14, 6.03, 19.95], [-1.57, 7.57, 19.95], [-1.57, 10.71, 22.17], [3.15, 6.09, 22.15], [-1.57, 7.64, 22.17], [-3.13, 9.18, 22.16], [-3.14, 6.16, 24.31], [-1.59, 7.67, 24.37], [3.12, 3.1, 24.35], [4.71, 4.63, 24.38], [0.0, 5.66, 6.75], [-4.71, 7.2, 6.75], [0.0, 2.58, 6.75], [1.57, 4.12, 6.75], [-4.71, 7.26, 8.95], [0.0, 2.64, 8.95], [1.57, 4.18, 8.95], [0.0, 5.72, 8.95], [0.0, 2.7, 11.15], [1.57, 4.24, 11.15], [0.0, 5.78, 11.15], [-4.71, 7.32, 11.15], [1.57, 4.3, 13.35], [0.0, 5.84, 13.35], [-4.71, 7.38, 13.35], [0.0, 2.76, 13.35], [0.0, 5.91, 15.54], [-4.71, 7.45, 15.54], [0.0, 2.83, 15.54], [1.57, 4.37, 15.54], [-4.71, 7.51, 17.74], [0.0, 2.89, 17.74], [1.57, 4.43, 17.74], [0.0, 5.97, 17.74], [0.0, 2.95, 19.95], [1.57, 4.5, 19.95], [-0.0, 6.04, 19.95], [-4.71, 7.57, 19.95], [1.57, 4.56, 22.15], [-0.01, 6.11, 22.14], [-4.7, 7.64, 22.15], [0.01, 3.02, 22.13], [0.01, 0.03, 24.34], [-4.71, 7.71, 24.31], [-0.0, 3.09, 24.28], [1.54, 4.63, 24.31], [0.0, 11.81, 6.75], [1.57, 7.2, 6.75], [0.0, 8.73, 6.75], [1.57, 10.27, 6.75], [1.57, 7.26, 8.95], [0.0, 8.8, 8.95], [1.57, 10.34, 8.95], [0.0, 11.88, 8.95], [0.0, 8.86, 11.15], [1.57, 10.4, 11.15], [0.0, 11.94, 11.15], [1.57, 7.32, 11.15], [1.57, 10.46, 13.35], [0.0, 12.0, 13.35], [1.57, 7.38, 13.35], [0.0, 8.92, 13.35], [0.0, 12.06, 15.54], [1.57, 7.45, 15.54], [0.0, 8.99, 15.54], [1.57, 10.53, 15.54], [1.57, 7.51, 17.74], [0.0, 9.05, 17.74], [1.57, 10.59, 17.74], [0.0, 12.13, 17.74], [-0.0, 9.11, 19.95], [1.57, 10.65, 19.95], [0.0, 12.19, 19.95], [1.57, 7.57, 19.95], [1.56, 10.71, 22.16], [0.01, 12.24, 22.15], [1.56, 7.64, 22.16], [-0.01, 9.17, 22.17], [-0.01, 6.16, 24.32], [1.58, 7.67, 24.34], [0.0, 9.24, 24.39], [-4.69, 4.61, 24.35], [-3.14, 5.66, 6.75], [4.71, 7.2, 6.75], [3.14, 8.73, 6.75], [-1.57, 4.12, 6.75], [4.71, 7.26, 8.95], [3.14, 8.8, 8.95], [-1.57, 4.18, 8.95], [-3.14, 5.72, 8.95], [3.14, 8.86, 11.15], [-1.57, 4.24, 11.15], [-3.14, 5.78, 11.15], [4.71, 7.32, 11.15], [-1.57, 4.3, 13.35], [-3.14, 5.84, 13.35], [4.71, 7.38, 13.35], [3.14, 8.92, 13.35], [-3.14, 5.91, 15.54], [4.71, 7.45, 15.54], [3.14, 8.99, 15.54], [-1.57, 4.37, 15.54], [4.71, 7.51, 17.74], [3.14, 9.05, 17.74], [-1.57, 4.43, 17.74], [-3.14, 5.97, 17.74], [3.14, 9.11, 19.95], [-1.57, 4.49, 19.94], [-3.14, 6.03, 19.95], [4.71, 7.57, 19.95], [-1.58, 4.56, 22.14], [-3.15, 6.1, 22.14], [4.71, 7.63, 22.14], [3.13, 9.17, 22.14], [3.14, 6.18, 24.33], [4.74, 7.7, 24.29], [3.15, 9.24, 24.3], [-1.58, 4.59, 24.28], [-2.51, 7.64, 45.1], [0.01, 8.87, 44.0], [-1.88, 9.48, 42.73], [-0.62, 7.02, 42.74], [-2.51, 7.63, 41.47], [0.01, 8.86, 40.46], [-2.5, 7.63, 38.51], [0.01, 8.86, 37.49], [-1.87, 9.48, 36.21], [-0.62, 7.02, 36.21], [-2.5, 7.63, 34.93], [0.01, 8.86, 33.92], [-2.5, 7.63, 31.97], [0.02, 8.87, 30.98], [-1.85, 9.47, 29.68], [-0.6, 7.05, 29.69], [-2.47, 7.64, 28.41], [0.03, 8.9, 27.27], [1.26, 6.41, 45.1], [3.77, 7.64, 44.0], [1.89, 8.25, 42.73], [3.15, 5.79, 42.74], [1.26, 6.4, 41.47], [3.78, 7.63, 40.46], [1.27, 6.4, 38.51], [3.78, 7.63, 37.49], [1.9, 8.25, 36.21], [3.15, 5.79, 36.21], [1.27, 6.4, 34.93], [3.78, 7.63, 33.92], [1.27, 6.4, 31.97], [3.78, 7.63, 30.94], [1.88, 8.26, 29.69], [3.15, 5.77, 29.67], [1.28, 6.42, 28.42], [3.71, 7.65, 27.35], [-3.76, 3.95, 45.1], [-1.25, 5.17, 44.0], [-3.14, 5.79, 42.73], [-1.88, 3.32, 42.74], [-3.77, 3.94, 41.47], [-1.25, 5.17, 40.46], [-3.75, 3.94, 38.51], [-1.24, 5.17, 37.49], [-3.13, 5.78, 36.21], [-1.87, 3.32, 36.21], [-3.76, 3.94, 34.93], [-1.25, 5.17, 33.92], [-3.75, 3.94, 31.97], [-1.23, 5.17, 30.94], [-3.13, 5.79, 29.66], [-1.87, 3.33, 29.68], [-3.79, 3.94, 28.42], [-1.16, 5.22, 27.36], [0.01, 2.72, 45.1], [2.52, 3.94, 44.0], [0.63, 4.56, 42.73], [1.89, 2.09, 42.74], [0.0, 2.71, 41.47], [2.52, 3.94, 40.46], [0.02, 2.71, 38.51], [2.53, 3.94, 37.49], [0.64, 4.55, 36.21], [1.9, 2.09, 36.21], [0.01, 2.7, 34.93], [2.52, 3.94, 33.92], [0.02, 2.71, 31.97], [2.54, 3.93, 30.95], [0.67, 4.55, 29.67], [1.9, 2.08, 29.68], [0.02, 2.7, 28.43], [2.6, 3.85, 27.3], [5.03, 5.18, 45.1], [-5.02, 6.41, 44.0], [-0.62, 0.86, 42.73], [0.63, 10.71, 42.74], [5.03, 5.17, 41.47], [-5.02, 6.4, 40.46], [5.04, 5.17, 38.51], [-5.01, 6.4, 37.49], [-0.62, 0.86, 36.21], [0.64, 10.71, 36.21], [5.04, 5.17, 34.93], [-5.02, 6.4, 33.92], [5.04, 5.17, 31.97], [-5.02, 6.4, 30.95], [-0.63, 0.86, 29.68], [0.63, 10.71, 29.69], [5.03, 5.16, 28.4], [-5.09, 6.38, 27.32]], "largest_force_eV_per_A": 0.043}, "notes_on_the_results": {"warnings": ["In the slab of CaHCl, the elements' potentials have shifted from the bulk's by amounts that differ by 0.26 eV, and their mean places its edges."]}, "run_times": ["structure search with the learned potential PET-MAD and D3 (234 atoms): 167 s on 16 vCPUs (AMD EPYC).", "r²SCAN+rVV10 potentials and edges of a bulk crystal in our DFT code, 2 runs (4 to 6 atoms): 4 to 5 s each on 16 vCPUs (AMD EPYC).", "HSE06 band edges of a bulk crystal in our DFT code, 2 runs (4 to 6 atoms): 6 to 9 s each on 16 vCPUs (AMD EPYC).", "r²SCAN+rVV10 relaxation of a slab in our DFT code, 3 runs (90 to 234 atoms): 47 to 1,572 s each on 16 vCPUs (AMD EPYC, Intel Xeon).", "r²SCAN+rVV10 single point of a slab in our DFT code, 3 runs (90 to 234 atoms): 32 to 593 s each on 16 vCPUs (AMD EPYC, Intel Xeon)."]}